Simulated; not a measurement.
{"reaction": "SiHCl3 + Si(CH3)3(N(CH3)2) → SiHCl2N(CH3)2 + SiCl(CH3)3", "what": "Exchange of ligands in the gas: Cl on Si changes places with N(CH3)2 on the Si of Si(CH3)3(N(CH3)2).", "about": "One reaction of two uncharged molecules in the gas. The first is a precursor for atomic layer or chemical vapour deposition, a fragment of one or the product of its earlier exchanges, and the other a co-reactant, etchant, by-product or radical that it may meet. Such reactions run where doses overlap, and are only analogues of those on a surface. The reaction was listed by rule, so the same pair may react faster in another way, and its molecules may never have been made. Each is taken as a monomer, though some, such as BH3 and many of Al's, dimerise. Formulas show which atoms are joined, and no multiple bonds.", "method": {"program": "PySCF 2.15.1, in Gaussian basis sets with density fitting. Elements beyond Kr have scalar-relativistic core potentials, and lighter ones no relativity.", "search": "The learned potential OrbMol-v2 searched each molecule's shapes, conformers and spins. It sought the path from random guesses with the bonds half made, and by drawing the free molecules together, and followed each saddle down on both sides. Isomers of one complex are taken to interconvert freely.", "structures": "The lowest few forms of each molecule and the lowest path's saddles were relaxed in ωB97X-D3(BJ), in def2-TZVP with def2-SVP on C and H. So were that path's intermediates, and the reactants' complex and the deepest one where the potential binds them by over 34 kJ/mol, in one whole spin. That functional also gave the harmonic vibrations (by finite differences), the dipoles, the Mayer bond orders and the Hirshfeld charges, whose free atoms are spherical, spin-restricted Hartree–Fock ones.", "energies": "Single points on those structures in def2-TZVPD, with no counterpoise correction. ωB97M-V is the main method, and each molecule has the spin that is lowest in it. Open shells are unrestricted, and so is a singlet saddle, pair's complex or molecule with a partly filled d shell, where ωB97X-D3(BJ) finds that lower. Those states were tested for stability only in that functional, from which the others start. The d⁰ molecules of Cr, Ru and Os were tested too, unless a doubt says otherwise, but are taken as open shells only where all four functionals prefer that by 8 kJ/mol or more, since exact exchange favours it. Other singlet molecules are restricted and untested. r²SCAN has no exact exchange, and usually puts barriers too low. Spin–orbit coupling is left out, but for the levels of free O, OH and halogen atoms, which are from separate first-order PBE0 runs in our DFT code.", "CCSD(T)": "On restricted Hartree–Fock orbitals with a frozen core, in def2-TZVPP, plus MP2's change on going to def2-QZVPP. It isn't extrapolated to a complete basis. Transition metals' outer s and p shells, and the d shells of Ga to Br and In to I, are correlated in these valence bases with no counterpoise correction, which overbinds their saddles and complexes (by up to 26 kJ/mol, or 39%, in a few tests in MP2).", "thermal_terms": "Ideal gases at 1 bar, of rigid rotors with unscaled harmonic vibrations, each in one conformer. The entropy of modes under about 100 cm⁻¹ is damped by Grimme's formula. All the methods share these terms.", "rates": "Transition-state theory from the free reactants over each saddle, with Eckart's tunnelling. That is in series with their meeting, as hard spheres 5 Å across, and with the products' parting, by detailed balance with such a meeting (or for a single product, with its falling apart at kT/h). They're forward rates, in the limit of high pressure, with any complex in a steady state. An error of 10 kJ/mol changes one eightfold at 300 °C. The shared entropies' error can be tenfold too, and isn't in the spread."}, "known_errors": ["Against measurements on small molecules, ωB97M-V missed three of our five marks. Its reaction enthalpies are off by 7 kJ/mol on average (8%) in 27 cases with no transition metal, which passed, and by 20 (24%) in 14 with one, which missed. Its 16 rates of abstraction are off threefold on average, which passed. Its 12 other rates are off twentyfold, and their changes between like cases by 106%, which missed. The worst are its only two of transition metals: Ti(NMe2)4 with NH3 is ten million times too slow, for no known reason, and Fe(CO)4 with H2, which changes spin, 20,000 times too fast. Its 20 activation energies are off by 7 kJ/mol (42%), which missed. In that order CCSD(T), which lacks that Ti case, is off by 6%, 16%, elevenfold, eightfold and 21%. Four more cases have no calculated rate. Nearly all the rates are of silanes and germanes, and none is of Mo, W, Ru, Rh or Ir, nor of an exchange between centres, a silylation, an addition to an oxo or a transfer of O.", "In 47 random cases with a rate, most of them small, a separate search from other random starts gave one over ten times higher in 1 (2%), by 300,000 times, and over ten times lower in 2.", "DFT refines only the potential's lowest saddle for a stage, unless that fails. "], "molecules": {"SiHCl3": {"spin": "singlet", "reacting_bonds": ["Si–Cl 2.03 Å, order 1.22"], "charges_e": ["Si +0.35"], "dipole_D": 0.83, "symmetry_number": 3}, "Si(CH3)3(N(CH3)2)": {"spin": "singlet", "reacting_bonds": ["Si–N 1.74 Å, order 1.07"], "charges_e": ["Si +0.41"], "dipole_D": 0.31, "symmetry_number": 1}, "SiHCl2N(CH3)2": {"spin": "singlet", "reacting_bonds": ["Si–N 1.69 Å, order 1.24"], "charges_e": ["Si +0.37"], "dipole_D": 2.58, "symmetry_number": 1}, "SiCl(CH3)3": {"spin": "singlet", "reacting_bonds": ["Si–Cl 2.08 Å, order 1.09"], "charges_e": ["Si +0.39"], "dipole_D": 2.32, "symmetry_number": 3}}, "reaction_enthalpy_at_298_K_kJ_mol": {"ωB97M-V": -41.1, "PW6B95-D3(BJ)": -42.2, "PBE0-D3(BJ)": -42.6, "r²SCAN-D4": -41.4, "CCSD(T)": -40.1, "range": "2.5 kJ/mol, 6% of their mean size", "signs": "agree"}, "of_which_zero_point_kJ_mol": 1.5, "reaction_entropy_at_298_K_J_mol_K": 6.4, "ωB97M-V_reaction_free_energy_at_1_bar_kJ_mol": {"100 °C": -43.5, "200 °C": -44.1, "300 °C": -44.6, "400 °C": -45.2}, "paths": [{"whole_spin": "singlet", "tries": 152, "path": "The lowest found. A lower one may exist.", "stages": [{"saddle_between": "the reactants' complex and the products' complex, by descents on the potential, whose saddle is like this one", "imaginary_mode_cm-1": "136i", "enthalpy_over_the_free_reactants_at_298_K_kJ_mol": {"ωB97M-V": 82.6, "PW6B95-D3(BJ)": 78.4, "PBE0-D3(BJ)": 82.1, "r²SCAN-D4": 88.7, "range": "10.3 kJ/mol, 12% of their mean size", "signs": "agree"}, "of_which_zero_point_kJ_mol": 13.1, "entropy_at_298_K_J_mol_K": -223.7, "parting": ["Si–Cl 2.43 Å, order 0.52", "Si–N 2.09 Å, order 0.58"], "forming": ["Si–N 1.83 Å, order 0.85", "Si–Cl 2.40 Å, order 0.57"], "charge_on_the_first_reactants_atoms_e": -0.17, "structure_Å": "Cl 0.00 0.00 0.00; Si 0.94 1.91 0.00; H 2.29 1.35 -0.10; Cl -0.01 2.73 -1.61; Cl 2.23 3.94 0.29; C -1.15 2.18 1.76; H -1.25 1.15 2.12; H -1.67 2.26 0.80; H -1.62 2.86 2.48; N 0.28 2.53 1.60; C 1.11 1.87 2.65; H 2.14 2.23 2.58; H 0.71 2.10 3.64; H 1.09 0.77 2.50; Si 0.51 4.60 1.83; C -0.04 4.50 3.65; H -0.74 3.72 3.98; H 0.84 4.46 4.30; H -0.52 5.47 3.85; C 1.64 6.09 2.09; H 2.58 5.81 2.60; H 1.91 6.57 1.14; H 1.13 6.84 2.72; C -0.85 5.19 0.70; H -0.43 5.46 -0.28; H -1.68 4.49 0.53; H -1.26 6.11 1.15"}]}], "rates": {"°C": [100, 200, 300, 400], "log10_rate_constant_cm3_per_molecule_and_s": {"ωB97M-V": [-29.6, -27.0, -25.2, -23.9], "PW6B95-D3(BJ)": [-29.0, -26.5, -24.8, -23.6], "PBE0-D3(BJ)": [-29.6, -26.9, -25.2, -23.9], "r²SCAN-D4": [-30.5, -27.6, -25.8, -24.4], "range": [1.5, 1.1, 1.0, 0.8]}, "ωB97M-V_log10_chance_per_collision": [-20.1, -17.5, -15.7, -14.5], "ωB97M-V_limited_at_300_°C_by": "a saddle", "ωB97M-V_tunnelling_factor_at_the_highest_saddle": [1.0, 1.0, 1.0, 1.0]}, "doubts": ["Some of these results are doubtful; see the notes after them."], "notes_on_the_results": {"doubts": ["On the potential the singlet saddle's descent towards the reactants stops in a strained form, about 29 kJ/mol over them. The way between the two wasn't sought, so the barrier may be higher."]}, "run_times": ["search over shapes, conformers and spins, with the learned potential OrbMol-v2, 4 runs (5 to 22 atoms): 15 to 74 s each on 4 vCPUs (AMD EPYC).", "ωB97X-D3(BJ) relaxations and vibrations, and single points in four functionals, in PySCF, 4 runs (5 to 22 atoms): 83 to 660 s each on 8 vCPUs (AMD EPYC, Intel Xeon).", "search for a reaction's path, with the learned potential OrbMol-v2, 2 runs (27 atoms): 652 to 864 s each on 16 vCPUs (Intel Xeon).", "ωB97X-D3(BJ) saddle search and vibrations, and single points in four functionals, in PySCF (27 atoms): 4,624 s on 16 vCPUs (AMD EPYC).", "CCSD(T) in a triple-zeta basis, and MP2 in that and a quadruple-zeta one, in PySCF (5 atoms): 143 s on 4 vCPUs (AMD EPYC).", "CCSD(T) in a triple-zeta basis, and MP2 in that and a quadruple-zeta one, in PySCF (22 atoms): 2,165 s on 32 vCPUs (AMD EPYC).", "CCSD(T) in a triple-zeta basis, and MP2 in that and a quadruple-zeta one, in PySCF, 2 runs (13 to 14 atoms): 504 to 869 s each on 16 vCPUs (AMD EPYC, Intel Xeon)."]}